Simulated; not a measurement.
{"formula": "Nb5Cu4Ge4", "space_group": "I4/m", "property": "orbital make-up of the electronic states", "method": {"name": "r²SCAN, with Löwdin's projections of the states", "program": "our DFT code", "known_error": "In our tests on 61 crystals, our DFT code and VASP agreed within 0.05 eV on a centre and 1 point on a share nine times in ten, but another choice of orbitals often changes a share by 10 to 60% of itself, and typically moves a centre by 0.1 eV, or by 0.3 for an early metal's d and 0.7 for a metal's p."}, "notes": ["Our DFT code projects the states on free atoms' orbitals, made orthogonal by Löwdin's method, and our own script averages over energy, so counts and shares are approximate.", "A shell's centre is the mean energy of the middle 80% of its filled states, over all its element's atoms, and its marks are the means around their 10% and 90% points. Its count includes its share of the bonds, so a formally empty shell has one too.", "Energies are from the Fermi level, and states are counted down to −12 eV, or −17 for Nb 4d, Ge 4s and Ge 4p. A shell may have gaps between its marks, so its centre is a mean and needn't be a level. Weight in a distant band can pull a mark far out, and the centre too.", "Densities of states are of both spins, and are converged to about 5%, except beside narrow peaks and in dips. Those at the Fermi level are averaged over about 0.1 eV, so beside a steep edge they take in its tail.", "The rest of the states lies in shells that aren't named, such as most elements' outer s, or in no orbital, as between the atoms. Most metals' empty p shells aren't projected on, so their neighbours' counts and shares take in part of that weight."], "values": {"filled_shells": {"Nb 4d": {"electrons_per_atom": 4.3, "centre_eV": -2.34, "lower_mark_eV": -6.0, "upper_mark_eV": -0.6}, "Cu 3d": {"electrons_per_atom": 9.7, "centre_eV": -3.57, "lower_mark_eV": -4.9, "upper_mark_eV": -2.2}, "Ge 4s": {"electrons_per_atom": 1.3, "centre_eV": -9.81, "lower_mark_eV": -11.0, "upper_mark_eV": -5.5}, "Ge 4p": {"electrons_per_atom": 3.1, "centre_eV": -3.85, "lower_mark_eV": -6.1, "upper_mark_eV": -1.4}}, "states_at_the_fermi_level_per_eV_per_atom": 0.29, "mean_states_per_eV_per_atom_in_ranges_from_the_fermi_level": {"−1.5 to 0 eV": 0.56, "−0.3 to 0 eV": 0.31, "0 to 0.3 eV": 0.29, "0 to 1.5 eV": 0.41}, "shares_at_the_fermi_level_percent": {"Nb 4d": 73, "Ge 4p": 11, "Cu 3d": 9, "Ge 4s": 1, "the rest": 7}, "states_at_the_fermi_level_per_eV_per_atom_of_its_element": {"Nb 4d": 0.54, "Cu 3d": 0.079, "Ge 4s": 0.01, "Ge 4p": 0.1}}, "structure": {"cell": {"a": 10.318, "c": 3.662}, "sites": [["Nb", "2a", 0, 0, 0], ["Nb", "8h", 0.3047, 0.372, 0], ["Cu", "8h", 0.1009, 0.5792, 0], ["Ge", "8h", 0.0605, 0.2527, 0]], "relaxed_in": "r²SCAN", "starting_structure": "a guess, made by putting other elements into another crystal's structure, and relaxing or resizing it with learned potentials"}, "ground_state": {"method": "r²SCAN", "program": "our DFT code", "energy_above_hull_meV_per_atom": 0, "magnetic_order": "none"}, "notes_on_the_results": {"notes": ["Within 1.5 eV of the Fermi level the density of states, per eV and atom and averaged over about 0.1 eV, is highest (0.75) at −1.10 eV. Within 1.5 eV of the Fermi level it is lowest (0.27) at +0.30 eV."]}, "run_times": {"this_property": ["Our DFT code, r²SCAN single point with density of states (13 atoms, 10×10×10 k-mesh, 19×19×19 k-mesh for the density of states): 2.0 min on 16 vCPUs (AMD EPYC)."]}}